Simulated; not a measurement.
{"property": "segregation of a dopant, solute or vacancy to a planar fault", "host": "InAs", "host_structure": "zinc-blende", "fault": "antiphase boundary on (1 1 0)", "guest": "As on a site of In, neutral", "series": ["Guests on sites of In at the antiphase boundary on (1 1 0) in zinc-blende InAs"], "definition": "A segregation energy is that of the cell with the guest at a site, less that with it at the reference, 7.5 Å from the fault's middle. A negative one means that the fault binds the guest. The two elements change places across the boundary, so that as built like atoms bond, as many of each. As the clean fault relaxed, its two sides moved 0.6 Å sideways from the ideal structure's. The record is for this charge alone, which needn't be the stable one.", "method": "r²SCAN, with plane waves and PAW, in a fixed periodic cell of 128 sites, in which the faults lie 17 Å apart and the guest 10.6 Å from its images. The learned potential PET-MAD, which knows no charge, relaxed 16 starts, with the guest or its neighbours pushed off each site. r²SCAN relaxed every atom, from each ideal site, and from six pushes of the guest or a neighbour, shaken and without symmetry. The plane waves faded out smoothly about a cutoff of 390 eV, with Gaussian smearing of 0.01 eV, and energies are taken to zero width. The k-mesh was 2×2×1, shifted off Γ. The DFT code's search for lower electronic states ran on each final structure, and included magnetic ones. HSE06 and PBEsol repeated the main sites as single points on r²SCAN's structures, at 300 and 300 eV. The structures were scaled by 0.996 for PBEsol, which brings the pure host to that functional's own volume. There is no spin–orbit coupling, and no vibration or temperature. Neighbours are listed out to 3.23 Å, or to 1.22 times the nearest one's distance if that is more.", "known_errors": "No segregation energy has been checked against a measurement. Wider or longer cells moved ten guests' energies by 0.003 eV (3%) on average, and at most by 0.019. A search with about three times the starts, and harder shakes, changed one of 32 cases drawn at random by over 0.01 eV: an interstitial H, by 0.08. None of those guests had a lone pair.", "segregation_energy_on_the_site_nearest_the_fault's_middle_eV": {"r2SCAN": -0.438, "HSE06": -0.449, "PBEsol": -0.361}, "agreement": "The methods agree on the sign. They span 0.088, or 21% of their mean size.", "sites": [{"height_ang": -1.04, "segregation_energy_eV": {"r2SCAN": -0.438, "HSE06": -0.449, "PBEsol": -0.361}, "r2SCAN": {"without_the_guest": {"neighbours_ang": "1 As at 2.645, 2 As at 2.674, 1 In at 2.766", "bader_charge_e": 0.59}, "neighbours_ang": "1 As at 2.535, 2 As at 2.700, 1 In at 2.768", "move_off_the_site_ang": 0.22, "bader_charge_e": -0.02, "gap_on_a_mesh_that_misses_the_band_edges_eV": 0.66}}, {"height_ang": -3.22, "segregation_energy_eV": {"r2SCAN": -0.121, "HSE06": -0.138, "PBEsol": -0.086}, "r2SCAN": {"without_the_guest": {"neighbours_ang": "2 As at 2.641, 1 As at 2.658, 1 As at 2.696", "bader_charge_e": 0.84}, "neighbours_ang": "2 As at 2.571, 1 As at 2.584, 1 As at 2.836", "move_off_the_site_ang": 0.09, "bader_charge_e": 0.23, "gap_on_a_mesh_that_misses_the_band_edges_eV": 0.75}}, {"height_ang": -5.46, "segregation_energy_eV": {"r2SCAN": -0.004}, "r2SCAN": {"without_the_guest": {"neighbours_ang": "2 As at 2.638, 2 As at 2.645", "bader_charge_e": 0.84}, "neighbours_ang": "1 As at 2.586, 1 As at 2.643, 2 As at 2.649", "move_off_the_site_ang": 0.02, "bader_charge_e": 0.25, "gap_on_a_mesh_that_misses_the_band_edges_eV": 0.8}}, {"height_ang": -7.54, "role": "the reference", "stands_at_eV": 0.0, "r2SCAN": {"without_the_guest": {"neighbours_ang": "3 As at 2.647, 1 As at 2.651", "bader_charge_e": 0.84}, "neighbours_ang": "1 As at 2.619, 2 As at 2.631, 1 As at 2.672", "move_off_the_site_ang": 0.01, "bader_charge_e": 0.26, "gap_on_a_mesh_that_misses_the_band_edges_eV": 0.88}}], "relaxation_volume_at_the_reference_from_the_cell's_pressure_r2SCAN_ang3": 0.8, "clean_fault_r2SCAN": {"energy_mJ_per_m2": 436, "expansion_along_the_normal_ang": 0.04, "volume_for_each_site_ang3": 28.57}, "perfect_crystal_r2SCAN": {"space_group": "F-43m (216)", "unstrained_cell_to_which_the_indices_refer": {"a_ang": 6.109, "b_ang": 6.109, "c_ang": 6.109, "alpha": 90.0, "beta": 90.0, "gamma": 90.0}, "bulk_modulus_at_fixed_shape_and_sites_GPa": 57, "unstrained_gap_eV": 0.09}, "structures_r2SCAN": {"about": "The atoms are those nearest the guest, in Å from it, with z along the fault's normal.", "cell_ang": [[8.64, -6.109, 0.0], [8.64, 6.109, 0.0], [0.0, 0.0, 34.639]], "at_a_height_of_-1.04_ang": ["As 0.000 0.000 0.000", "As 0.000 -1.538 -2.016", "As -2.315 1.382 0.142", "As 2.315 1.383 0.142", "In 0.000 -1.870 2.041", "As -2.178 2.531 2.288", "As 2.179 2.531 2.288", "In 0.000 0.009 -4.191", "In 2.180 3.038 -1.981", "In -2.180 3.038 -1.981", "In 2.197 -3.033 -1.993", "In -2.197 -3.033 -1.993", "As 0.000 -0.602 4.390", "In 4.437 -0.174 0.176", "In -4.437 -0.174 0.176", "In 0.000 4.083 2.222", "As -2.131 -3.498 2.249", "As 2.132 -3.498 2.249"], "at_the_reference": ["As 0.000 0.000 0.000", "As 0.000 -1.498 -2.149", "As -2.144 1.522 -0.082", "As 2.144 1.523 -0.082", "As 0.000 -1.531 2.189", "In -2.151 3.049 2.083", "In 2.151 3.049 2.083", "In 2.159 -3.053 2.094", "In -2.160 -3.054 2.094", "In 0.000 0.024 -4.313", "In 4.315 -0.003 0.009", "In -4.316 -0.003 0.010", "In 0.000 0.027 4.337", "In -2.163 -3.041 -2.216", "In 2.163 -3.041 -2.215", "In -2.156 3.064 -2.240", "In 2.156 3.065 -2.240"]}, "run_times": ["r²SCAN relaxation of the perfect crystal, in the DFT code (2 atoms): 10 s on 8 vCPUs (AMD EPYC).", "a search of a boundary's structures on the learned potential PET-MAD (32 atoms): 30 s on 16 vCPUs (AMD EPYC).", "r²SCAN relaxation of a fault, with single points of it and of the perfect crystal, in the DFT code (32 atoms): 606 s on 16 vCPUs (AMD EPYC 9755).", "a search of a guest's sites and forms on the learned potential PET-MAD (128 atoms): 51 s on 16 vCPUs (Intel Xeon).", "r²SCAN runs of the wide cell without a guest, in the DFT code, 2 runs (128 atoms): 43 to 507 s each on 16 vCPUs (Intel Xeon).", "r²SCAN relaxation and single point of a guest at one site, in the DFT code, 28 runs (128 atoms): 338 to 2,911 s each on 16 vCPUs (AMD EPYC, Intel Xeon).", "HSE06 single points on r²SCAN's structures, in the DFT code (128 atoms): 1,809 s on 32 vCPUs (AMD EPYC 9755).", "PBEsol search for the perfect crystal's volume, in the DFT code (2 atoms): 4 s on 8 vCPUs (AMD EPYC).", "PBEsol single points on r²SCAN's structures, in the DFT code, 3 runs (128 atoms): 160 to 229 s each on 16 vCPUs (AMD EPYC, Intel Xeon)."]}